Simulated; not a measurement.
{"material": "amorphous Si₅₈La₂₄Al₁₈ oxide", "family": "silicate, aluminate and oxynitride glasses", "design": {"Al": 18, "Mg": 0, "Sr": 0, "La": 24, "Y": 0, "Sc": 0, "Ta": 0, "Ti": 0, "nitrogen": 0}, "nominal_atomic_percent": {"Si": 20.79, "La": 8.6, "Al": 6.45, "O": 64.16}, "method": "One small cell of this glass, which a learned potential quenched from the melt. r²SCAN in the DFT code relaxed the atoms without spin, in a cell whose volume the potential had set, and HSE06 was run on the result. A gap lies between a cell's highest filled and lowest empty levels at Γ, so tail and defect states count. The formation energy is from the elements' crystals and O₂ and N₂ molecules, with no correction. The quench is many orders of magnitude faster than any real melt's, and the glass has no hydrogen or pores, so a deposited film may be denser or lighter. This composition may crystallise or unmix when it is really melted.", "check_against_measurements": "None of these values has been checked against measurements.", "atoms_in_the_cell": {"Al": 5, "La": 7, "O": 52, "Si": 17}, "shows_crystalline_order": false, "formation_energy_ev_per_atom": -3.147, "r2scan_gap_ev": 4.528, "hse06_gap_ev": 5.761, "relaxation": {"converged": true, "steps": 8, "energy_change_ev": -0.166, "largest_force_left_ev_per_angstrom": 0.049}, "structure_from_the_learned_potential": {"cubic_cell_side_angstrom": 10.591, "positions_angstrom": {"Al": [[7.213, 3.219, 2.72], [4.373, 0.082, 5.101], [5.133, 0.839, 10.265], [0.627, 6.407, 8.619], [1.271, 5.806, 2.573]], "La": [[2.297, 7.365, 5.841], [9.983, 4.103, 6.332], [9.458, 10.581, 6.02], [7.369, 2.295, 8.659], [6.747, 7.275, 6.046], [3.525, 7.143, 10.413], [0.129, 2.218, 2.213]], "O": [[2.094, 5.418, 4.122], [9.744, 3.742, 3.889], [10.201, 6.122, 2.863], [1.451, 5.445, 9.812], [4.615, 6.016, 6.127], [5.641, 1.205, 5.454], [1.626, 7.853, 8.824], [0.35, 0.782, 4.145], [5.389, 10.541, 8.765], [8.525, 5.775, 4.991], [6.83, 0.999, 0.176], [4.388, 10.088, 3.475], [7.894, 9.845, 1.95], [1.99, 2.739, 3.903], [3.862, 4.464, 8.17], [8.032, 7.317, 1.55], [6.657, 3.38, 4.302], [7.981, 2.145, 6.3], [1.383, 8.218, 4.031], [8.621, 4.206, 8.28], [5.873, 3.546, 6.782], [6.01, 3.307, 1.489], [1.806, 7.231, 1.689], [7.595, 5.321, 10.414], [9.397, 0.784, 0.428], [10.29, 8.837, 1.99], [2.907, 10.076, 8.3], [2.36, 3.042, 9.934], [8.016, 9.034, 5.793], [5.734, 5.915, 1.639], [10.427, 3.277, 0.117], [4.33, 8.61, 1.25], [4.027, 4.244, 2.908], [4.111, 0.618, 1.012], [8.954, 8.977, 10.303], [4.148, 4.657, 0.171], [4.949, 2.449, 9.514], [7.147, 6.375, 8.012], [0.769, 9.278, 6.858], [8.843, 0.429, 8.448], [4.578, 9.361, 6.334], [2.128, 9.876, 2.031], [4.514, 8.003, 8.546], [2.799, 0.725, 5.43], [0.855, 5.878, 6.961], [7.961, 4.881, 2.431], [0.567, 10.22, 9.405], [9.578, 6.544, 9.047], [8.215, 1.858, 2.364], [3.585, 3.745, 5.572], [1.57, 4.362, 1.608], [0.671, 2.195, 6.254]], "Si": [[7.329, 5.923, 1.275], [3.805, 9.945, 1.984], [9.584, 10.367, 9.711], [4.424, 9.501, 7.982], [1.439, 9.408, 8.307], [8.849, 8.672, 1.318], [4.524, 4.504, 6.669], [4.93, 4.465, 1.607], [1.512, 1.547, 5.02], [1.239, 8.587, 2.479], [1.221, 4.052, 0.015], [6.525, 2.508, 5.62], [9.134, 5.23, 3.617], [2.969, 4.04, 4.118], [8.246, 5.68, 8.924], [3.819, 3.578, 9.533], [7.959, 0.7, 1.262]]}}, "structure_relaxed_by_dft": {"cubic_cell_side_angstrom": 10.591, "positions_angstrom": {"Al": [[7.248, 3.218, 2.74], [4.349, 0.084, 5.092], [5.109, 0.816, 10.281], [0.632, 6.432, 8.672], [1.289, 5.791, 2.549]], "La": [[2.273, 7.378, 5.877], [9.974, 4.117, 6.317], [9.442, 10.537, 5.99], [7.37, 2.264, 8.64], [6.748, 7.302, 5.988], [3.572, 7.144, 10.377], [0.178, 2.187, 2.193]], "O": [[2.039, 5.388, 4.128], [9.765, 3.732, 3.831], [10.22, 6.133, 2.811], [1.488, 5.438, 9.821], [4.546, 6.034, 6.152], [5.578, 1.269, 5.41], [1.629, 7.878, 8.907], [0.345, 0.785, 4.129], [5.388, 10.532, 8.77], [8.555, 5.774, 4.938], [6.818, 0.976, 0.191], [4.387, 10.035, 3.472], [7.912, 9.833, 1.957], [2.026, 2.702, 3.868], [3.86, 4.451, 8.196], [8.029, 7.317, 1.528], [6.704, 3.428, 4.32], [7.931, 2.124, 6.318], [1.361, 8.253, 4.07], [8.606, 4.171, 8.31], [5.854, 3.586, 6.776], [6.009, 3.291, 1.547], [1.87, 7.235, 1.732], [7.498, 5.356, 10.368], [9.395, 0.786, 0.437], [10.31, 8.807, 1.992], [2.915, 10.063, 8.302], [2.356, 3.02, 9.95], [7.962, 9.06, 5.71], [5.738, 5.913, 1.68], [10.426, 3.279, 0.088], [4.336, 8.69, 1.135], [4.026, 4.281, 2.942], [4.093, 0.68, 1.055], [8.984, 8.99, 10.296], [4.163, 4.628, 0.205], [4.954, 2.433, 9.519], [7.23, 6.387, 7.931], [0.737, 9.266, 6.922], [8.857, 0.414, 8.441], [4.599, 9.378, 6.33], [2.126, 9.869, 2.043], [4.529, 7.989, 8.516], [2.757, 0.681, 5.429], [0.836, 5.917, 7.002], [7.994, 4.868, 2.377], [0.594, 10.262, 9.45], [9.588, 6.484, 9.156], [8.216, 1.835, 2.377], [3.554, 3.738, 5.589], [1.556, 4.331, 1.601], [0.679, 2.252, 6.213]], "Si": [[7.321, 5.923, 1.259], [3.799, 9.963, 1.971], [9.606, 10.385, 9.713], [4.429, 9.495, 7.971], [1.442, 9.417, 8.355], [8.867, 8.674, 1.303], [4.486, 4.522, 6.679], [4.94, 4.456, 1.638], [1.5, 1.54, 5.01], [1.259, 8.574, 2.503], [1.218, 4.049, 0.001], [6.498, 2.537, 5.622], [9.175, 5.224, 3.57], [2.943, 4.033, 4.128], [8.247, 5.662, 8.911], [3.82, 3.561, 9.553], [7.959, 0.694, 1.265]]}}, "run_times": ["a learned potential's quench at 7 K/ps in LAMMPS, 4 melts to a run, 4 runs (399 atoms): 4,642 to 4,747 s each on 4 vCPUs (Intel Xeon).", "a learned potential's quench of 6 small cells in LAMMPS (81 atoms): 253 s on 4 vCPUs (Intel Xeon).", "r²SCAN relaxation, 6 runs (78 to 81 atoms): 21 to 80 s each on 16 vCPUs (AMD EPYC, Intel Xeon).", "r²SCAN single point, 6 runs (78 to 81 atoms): 6 to 12 s each on 16 vCPUs (AMD EPYC, Intel Xeon).", "HSE06 single point, 6 runs (78 to 81 atoms): 12 to 26 s each on 16 vCPUs (AMD EPYC, Intel Xeon)."]}